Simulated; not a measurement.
{"property": "binding of a point defect to a dislocation", "host": "Al", "host_structure": "fcc", "dislocation": "1/2⟨110⟩ 60° dislocation", "burgers_vector": "1/2⟨110⟩, 2.84 Å long", "line": "⟨110⟩", "glide_plane": "{111}", "defect": "Y in place of Al", "series": ["Substitutes for Al, and its vacancy, at the 1/2⟨110⟩ 60° dislocation in Al, by defect", "Y in place of Al at the dislocations of Al, by dislocation", "Substitutional Y at the 1/2⟨110⟩ 60° dislocation in fcc elements, by host"], "definition": "The defect's energy in the perfect crystal less that at its best place found at the core, each over the same cell without it, so that a positive value means attraction. The defect is defined by the atoms added and removed, and may take any shape.", "cell": "A periodic cell of 630 atoms, 8.5 Å long along the line, has two straight dislocations of opposite sign. Each lies 24 Å from the nearest other, and the cell was strained to cancel its mean normal stresses across the line, which leaves shear stresses of up to 0.4 GPa. Like dislocations repeat every 43 Å on a glide plane, which makes a split or spread core narrower than a lone one. One dislocation takes the defect.", "method": "Plane-wave PAW DFT in our DFT code, at 0 K, with no vibrations or spin–orbit coupling. Every run has a cutoff of 330 eV (the middle of its fade, and below the program's default for many elements) and Gaussian smearing of 0.25 eV. PBEsol relaxed the structures, at its own lattice. The values in r²SCAN and RPBE are single points on those, scaled to each one's own volume. Each supercell's energy follows our DFT code's search for lower electronic states, magnetic ones included. The reference is a perfect supercell of 243 atoms with the same length along the line. Forces are under 0.02 eV/Å, with the atoms over 11 Å across the line from the defect held, on a 1×1×2 k-mesh that is shifted by a quarter step. Half-shifted meshes of 2×2×7 and 3×3×7 in the two cells, run from the same moments with no new search, change PBEsol's binding by -0.01 eV, which is added to each method's value. They also decide between places within 0.08 eV.", "search": "At the core the learned potential PET-MAD made 39 relaxations, from unlike sites and from random leaps. DFT relaxed 5 structures: the lowest of those and some sites picked for their strain or bonding. The perfect crystal was searched likewise, with 1 in DFT.", "known_errors": "This kind of calculation narrowly missed its check against measurements. r²SCAN gave 9 of 13 bindings within a factor of 1.5 (median error 18%), while H in Al, N in Fe, O in Ta and Ag in Al were 36 to 70% too weak. Differences between like cases had 13 of 16 signs right, but a median error of 53%, where 50% was allowed. That covers only the hosts Al, Fe, Ni, Cu, Ag, Ta and W. In a test with embedded-atom potentials, this cell bound a vacancy 15% more strongly in Al and 26% more strongly in Cu than a cell over twice as wide. In 5 DFT repeats, a line at least half as long again changed the binding by 0.015 eV (3%) on average. In 11 random cases, a search twice as wide and from another seed changed none by over 0.03 eV (3%). On nine bindings in Al, Cu, Mo and W, eight of them in smaller cells, r²SCAN in VASP differed by 0.012 eV (2%) on average, and by at most 0.035 eV (9%). On 27 in Al, Nb and Ta it differed by 0.029 eV (4%) on average, and most for Fe, whose moments differed too: by 0.12 eV (14%) in Ta, and by 0.23 eV in Nb, where our DFT code found no binding. In 58 tests of r²SCAN, PBEsol and RPBE on small cells, these settings gave forces within 0.5% of those at 600 eV with the default cores.", "binding_energy_eV": {"PBEsol": 0.7, "r²SCAN": 0.97, "RPBE": 0.72}, "agreement": "All find attraction. They span 0.27 eV, or 34% of their mean size.", "by_place": {"about": "PBEsol's binding at each unlike place that it relaxed, on the relaxations' mesh, plus the finer meshes' change of the best place's binding. So the other rows can be 0.1 eV off.", "columns": ["x from the core's middle (Å)", "y", "the clean site's volume (% over the crystal's)", "nearest atoms", "binding (eV)"], "rows": [[0.2, 1.3, 7.1, "14 Al at 2.92–3.53 Å", 0.7], [-2.4, 1.3, 8.2, "14 Al at 2.92–3.50 Å", 0.7], [6.2, -12.6, -0.1, "12 Al at 2.91–2.95 Å", 0.01, "between the dislocations"], [-2.7, -0.8, -2.3, "13 Al at 2.85–3.41 Å", -0.07], [-1.9, -3.3, -2.6, "12 Al at 2.86–3.00 Å", -0.16]]}, "structures_in_PBEsol": {"about": "Of the main states. Atoms are given in Å from the guest, with z along the line, and at the core y normal to {111}. The crystal's nearest neighbours are 2.84 Å apart. A Löwdin charge depends on its basis, and suits only a comparison of the two places.", "clean_core": {"atoms_unlike_the_crystal's_by_common_neighbour_analysis_in_2.84_ang_of_line": {"hcp": 4, "other": 4}}, "at_the_core": {"ang_from_the_core's_middle": 1.3, "side": "away from the extra half-plane (stretched)", "clean_site's_Voronoi_volume_percent_over_the_crystal's": 7.1, "nearest_atoms": "14 Al at 2.92–3.53 Å", "ang_off_its_site": 0.15, "host_atoms_that_moved_over_0.3_bonds": 0, "Lowdin_charge_e": 0.11, "moment_added_to_the_cell_muB": 0.0, "atoms": ["Y 0.00 0.00 0.00", "Al -0.47 -2.51 1.42", "Al -0.45 -0.06 -2.90", "Al -1.21 2.39 -1.22", "Al -0.45 -2.50 -1.55", "Al -0.10 0.02 2.98", "Al 1.76 2.39 0.50", "Al 1.86 -2.39 -0.15", "Al -1.00 2.35 1.65", "Al 2.87 0.03 -1.06", "Al 2.68 0.10 1.78", "Al -2.83 0.11 1.54", "Al -2.93 0.11 -1.34", "Al 1.45 2.12 -2.30", "Al -2.71 -2.26 -0.01", "Al 1.85 -2.31 2.71", "Al 1.86 -2.33 -2.98"]}, "in_the_perfect_crystal": {"nearest_atoms": "12 Al at 2.91–2.94 Å", "ang_off_its_site": 0.0, "host_atoms_that_moved_over_0.3_bonds": 0, "Lowdin_charge_e": -0.08, "moment_added_to_the_cell_muB": 0.0, "atoms": ["Y 0.00 0.00 0.00", "Al 0.00 0.00 2.91", "Al 0.00 0.00 -2.91", "Al -0.84 2.39 1.47", "Al 0.84 -2.39 -1.47", "Al -0.84 2.40 -1.47", "Al 0.84 -2.40 1.47", "Al 2.55 0.00 1.46", "Al -2.55 -0.01 -1.46", "Al 2.55 0.00 -1.46", "Al -2.55 0.00 1.46", "Al -1.70 -2.40 0.00", "Al 1.70 2.40 0.00", "Al -3.28 2.32 0.00", "Al 3.29 -2.32 0.00", "Al 1.65 2.33 -2.83", "Al -1.65 -2.33 2.83", "Al 1.65 2.34 2.84", "Al -1.65 -2.34 -2.84"]}}, "run_times": ["PBEsol relaxation of the host alone in the dipole's cell, with a search for lower electronic states, in our DFT code (630 atoms): 513 s on 32 vCPUs (AMD EPYC).", "a search of a defect's sites and shapes, with the learned potential PET-MAD, 2 runs (243 to 630 atoms): 147 to 173 s each on 16 vCPUs (AMD EPYC).", "PBEsol relaxation of the defect in the dipole's cell, with a search for lower electronic states, in our DFT code, 5 runs (630 atoms): 37 to 43 s each on one H100.", "PBEsol single point of the host alone in the dipole's cell, on a finer mesh, in our DFT code (630 atoms): 22 s on one H100.", "PBEsol single point of the defect in the dipole's cell, on a finer mesh, in our DFT code, 2 runs (630 atoms): 27 s each on one H100.", "r²SCAN single point of the defect in the dipole's cell, with a search for lower electronic states, in our DFT code (630 atoms): 56 s on one H100.", "r²SCAN single point of the host alone in the dipole's cell, with a search for lower electronic states, in our DFT code (630 atoms): 591 s on 32 vCPUs (AMD EPYC).", "RPBE single point of the defect in the dipole's cell, with a search for lower electronic states, in our DFT code (630 atoms): 30 s on one H100.", "RPBE single point of the host alone in the dipole's cell, with a search for lower electronic states, in our DFT code (630 atoms): 409 s on 32 vCPUs (AMD EPYC).", "PBEsol relaxation of the host alone in the perfect supercell, with a search for lower electronic states, in our DFT code (243 atoms): 136 s on 8 vCPUs (AMD EPYC).", "PBEsol relaxation of the defect in the perfect supercell, with a search for lower electronic states, in our DFT code (243 atoms): 17 s on one H100.", "PBEsol single point of the host alone in the perfect supercell, on a finer mesh, in our DFT code (243 atoms): 67 s on 32 vCPUs (AMD EPYC).", "PBEsol single point of the defect in the perfect supercell, on a finer mesh, in our DFT code (243 atoms): 12 s on one H100.", "r²SCAN single point of the defect in the perfect supercell, with a search for lower electronic states, in our DFT code (243 atoms): 12 s on one H100.", "r²SCAN single point of the host alone in the perfect supercell, with a search for lower electronic states, in our DFT code (243 atoms): 176 s on 8 vCPUs (AMD EPYC).", "RPBE single point of the defect in the perfect supercell, with a search for lower electronic states, in our DFT code (243 atoms): 13 s on one H100.", "RPBE single point of the host alone in the perfect supercell, with a search for lower electronic states, in our DFT code (243 atoms): 156 s on 8 vCPUs (AMD EPYC)."]}